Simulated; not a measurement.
{"material": "amorphous Si₅₃N₃₅H₇O₅ at 1.671 g/cm³", "nominal_atomic_percent": {"H": 7.0, "N": 35.0, "O": 5.0, "Si": 53.0}, "how_its_cells_were_made": "Learned potentials, and not DFT, cooled six melts of 100 to 160 atoms. What became of them is those potentials' outcome in so small a cell, and needn't hold for a real film.", "remarks": ["Some of these results are doubtful; see the notes after them."], "no_result": "Its thermal conductivity was to be calculated by the theory of Allen and Feldman, in r²SCAN+rVV10 by the DFT code. Our mean needs 3 amorphous cells with a value, and it had 0.", "notes_on_the_results": {"remarks": ["At this density 6 of the 6 melts ended with a large hole, or with no network that runs through the cell in all three directions, and are left out."]}}